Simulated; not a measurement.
{"series": "Selective deposition: Ru(EtCp)₂ [bis(ethylcyclopentadienyl)ruthenium] on a layer of IiPr [1,3-diisopropylimidazol-2-ylidene] on each surface", "what_changes": "the surface", "about": "These values are gathered from the members' own records, and the series may have further members that aren't given here. A pair of members is compared in the methods that have both. The methods disagree on it if two put it in opposite orders, each by more than any stated margin, and it's otherwise too close to tell if one is within that margin. Signs are counted likewise. A percentage is null where the mean size is within the margin. Agreement between methods doesn't show that they're right.", "quantities": [{"quantity": "the whole precursor's adsorption energy on the full layer, in eV", "methods_and_checks": ["Plane-wave PAW DFT on slabs in the DFT code. Learned potentials proposed the structures, r²SCAN+rVV10 converged them, and any other method is a single point on those. Energies have no zero-point terms. Each member has the fastest of its searched reactions, by transition-state theory at 250 °C and 10 Pa, so the sort can change along the series. A product can fall back until its by-product leaves, or until a further step uses it up, which is assumed to take a second. An H atom that splits off an arriving molecule on a metal is assumed not to return. The layer is one packing in a small periodic cell, on an ideal slab, and a missing molecule repeats in every cell. A real layer has a range of gaps, and boundaries and dirt, and can spread aside to make room. A co-reactant can also change it, as by hydrolysing a silane's remaining ligands. So these numbers don't say whether a real film grows. No barrier in a layer has been checked against a measurement. Forty cases on layers were searched again, from another seed and with twice the effort. In r²SCAN+rVV10, 76 bound states moved by 0.06 eV on average (5% of the binding), and three were lower by 0.2 to 0.9 eV. 126 reactions' tops moved by 0.15 eV (13% of their mean distance from the gas's level): 12 were lower by 0.2 to 1.3 eV, and 14 higher by 0.2 to 1.0. So the fastest rate at 250 °C moved over a hundredfold on 17 of 75 faces. Both searches share their potentials and their rules for sites, and can miss the same path. These are calculated steps on ideal slabs, and no forecast of whether or where a film grows, even where the methods agree. A rule that we built on such steps called 22 of 50 published cases of selective deposition rightly (44%), where always saying “no selectivity” gets 25."], "members": [{"member": "amorphous SiO₂ with 4.1 OH per nm²", "r²SCAN+rVV10": -0.92, "rev-vdW-DF2": -0.83, "optB88-vdW": -1.16, "HSE06-D3(BJ)": -0.96, "ωB97M-V": -0.98}, {"member": "bare Cu(111)", "r²SCAN+rVV10": -0.81, "rev-vdW-DF2": -0.68, "optB88-vdW": -0.99}, {"member": "bare TiN(100)", "r²SCAN+rVV10": -0.93, "rev-vdW-DF2": -0.82, "optB88-vdW": -1.16}, {"member": "methylated amorphous SiO₂ (a model of SiOCH), with 2.8 Si–CH₃ and 1.4 OH per nm²", "r²SCAN+rVV10": -0.85, "rev-vdW-DF2": -0.79, "optB88-vdW": -1.07, "HSE06-D3(BJ)": -0.89, "ωB97M-V": -0.96}]}, {"quantity": "the energy of the fastest reaction's top on the full layer, from the reactants, in eV", "methods_and_checks": ["Plane-wave PAW DFT on slabs in the DFT code. Learned potentials proposed the structures, r²SCAN+rVV10 converged them, and any other method is a single point on those. Energies have no zero-point terms. Each member has the fastest of its searched reactions, by transition-state theory at 250 °C and 10 Pa, so the sort can change along the series. A product can fall back until its by-product leaves, or until a further step uses it up, which is assumed to take a second. An H atom that splits off an arriving molecule on a metal is assumed not to return. The layer is one packing in a small periodic cell, on an ideal slab, and a missing molecule repeats in every cell. A real layer has a range of gaps, and boundaries and dirt, and can spread aside to make room. A co-reactant can also change it, as by hydrolysing a silane's remaining ligands. So these numbers don't say whether a real film grows. No barrier in a layer has been checked against a measurement. Forty cases on layers were searched again, from another seed and with twice the effort. In r²SCAN+rVV10, 76 bound states moved by 0.06 eV on average (5% of the binding), and three were lower by 0.2 to 0.9 eV. 126 reactions' tops moved by 0.15 eV (13% of their mean distance from the gas's level): 12 were lower by 0.2 to 1.3 eV, and 14 higher by 0.2 to 1.0. So the fastest rate at 250 °C moved over a hundredfold on 17 of 75 faces. Both searches share their potentials and their rules for sites, and can miss the same path. These are calculated steps on ideal slabs, and no forecast of whether or where a film grows, even where the methods agree. A rule that we built on such steps called 22 of 50 published cases of selective deposition rightly (44%), where always saying “no selectivity” gets 25."], "members": [{"member": "amorphous SiO₂ with 4.1 OH per nm²", "note": "O–H* + Ru(EtCp)₂ → O–Ru(EtCp)* + EtCpH.", "r²SCAN+rVV10": 0.97, "rev-vdW-DF2": 1.01, "optB88-vdW": 0.59, "HSE06-D3(BJ)": 1.12, "ωB97M-V": 1.23}, {"member": "bare Cu(111)", "note": "Ru(EtCp)₂ → C₁₄H₁₇Ru* + H*, by C–H scission.", "r²SCAN+rVV10": 1.37, "rev-vdW-DF2": 1.72, "optB88-vdW": 1.43}, {"member": "bare TiN(100)", "note": "No attack on the inhibitor was searched, since none of the usual sorts suits it and this precursor. The clean face's reaction Ru(EtCp)₂ → Ru(EtCp)* + EtCp* wasn't searched here. The clean face's reaction Ru(EtCp)₂ → C₁₄H₁₇Ru* + H*, by C–H scission, with the H going to the face's N wasn't searched here. The products of scission of one of its C–H bonds on the face's metal atoms didn't keep their bonds as DFT relaxed them."}, {"member": "methylated amorphous SiO₂ (a model of SiOCH), with 2.8 Si–CH₃ and 1.4 OH per nm²", "note": "O–H* + Ru(EtCp)₂ → O–Ru(EtCp)* + EtCpH.", "r²SCAN+rVV10": 2.07, "rev-vdW-DF2": 2.12, "optB88-vdW": 1.68, "HSE06-D3(BJ)": 2.23, "ωB97M-V": 2.27}]}, {"quantity": "the whole precursor's adsorption energy on the layer with one molecule missing, in eV", "methods_and_checks": ["Plane-wave PAW DFT on slabs in the DFT code. Learned potentials proposed the structures, r²SCAN+rVV10 converged them, and any other method is a single point on those. Energies have no zero-point terms. Each member has the fastest of its searched reactions, by transition-state theory at 250 °C and 10 Pa, so the sort can change along the series. A product can fall back until its by-product leaves, or until a further step uses it up, which is assumed to take a second. An H atom that splits off an arriving molecule on a metal is assumed not to return. The layer is one packing in a small periodic cell, on an ideal slab, and a missing molecule repeats in every cell. A real layer has a range of gaps, and boundaries and dirt, and can spread aside to make room. A co-reactant can also change it, as by hydrolysing a silane's remaining ligands. So these numbers don't say whether a real film grows. No barrier in a layer has been checked against a measurement. Forty cases on layers were searched again, from another seed and with twice the effort. In r²SCAN+rVV10, 76 bound states moved by 0.06 eV on average (5% of the binding), and three were lower by 0.2 to 0.9 eV. 126 reactions' tops moved by 0.15 eV (13% of their mean distance from the gas's level): 12 were lower by 0.2 to 1.3 eV, and 14 higher by 0.2 to 1.0. So the fastest rate at 250 °C moved over a hundredfold on 17 of 75 faces. Both searches share their potentials and their rules for sites, and can miss the same path. These are calculated steps on ideal slabs, and no forecast of whether or where a film grows, even where the methods agree. A rule that we built on such steps called 22 of 50 published cases of selective deposition rightly (44%), where always saying “no selectivity” gets 25."], "members": [{"member": "bare Cu(111)", "r²SCAN+rVV10": -1.22, "rev-vdW-DF2": -1.03, "optB88-vdW": -1.36}, {"member": "bare TiN(100)", "r²SCAN+rVV10": -1.18, "rev-vdW-DF2": -0.98, "optB88-vdW": -1.33}]}, {"quantity": "the energy of the fastest reaction's top on the layer with one molecule missing, from the reactants, in eV", "methods_and_checks": ["Plane-wave PAW DFT on slabs in the DFT code. Learned potentials proposed the structures, r²SCAN+rVV10 converged them, and any other method is a single point on those. Energies have no zero-point terms. Each member has the fastest of its searched reactions, by transition-state theory at 250 °C and 10 Pa, so the sort can change along the series. A product can fall back until its by-product leaves, or until a further step uses it up, which is assumed to take a second. An H atom that splits off an arriving molecule on a metal is assumed not to return. The layer is one packing in a small periodic cell, on an ideal slab, and a missing molecule repeats in every cell. A real layer has a range of gaps, and boundaries and dirt, and can spread aside to make room. A co-reactant can also change it, as by hydrolysing a silane's remaining ligands. So these numbers don't say whether a real film grows. No barrier in a layer has been checked against a measurement. Forty cases on layers were searched again, from another seed and with twice the effort. In r²SCAN+rVV10, 76 bound states moved by 0.06 eV on average (5% of the binding), and three were lower by 0.2 to 0.9 eV. 126 reactions' tops moved by 0.15 eV (13% of their mean distance from the gas's level): 12 were lower by 0.2 to 1.3 eV, and 14 higher by 0.2 to 1.0. So the fastest rate at 250 °C moved over a hundredfold on 17 of 75 faces. Both searches share their potentials and their rules for sites, and can miss the same path. These are calculated steps on ideal slabs, and no forecast of whether or where a film grows, even where the methods agree. A rule that we built on such steps called 22 of 50 published cases of selective deposition rightly (44%), where always saying “no selectivity” gets 25."], "members": [{"member": "bare Cu(111)", "note": "Ru(EtCp)₂ → Ru(EtCp)* + EtCp*.", "r²SCAN+rVV10": 0.96, "rev-vdW-DF2": 1.26, "optB88-vdW": 0.95}, {"member": "bare TiN(100)", "note": "No attack on the inhibitor was searched, since none of the usual sorts suits it and this precursor. The clean face's reaction Ru(EtCp)₂ → Ru(EtCp)* + EtCp* wasn't searched here. The clean face's reaction Ru(EtCp)₂ → C₁₄H₁₇Ru* + H*, by C–H scission, with the H going to the face's N wasn't searched here. The products of scission of one of its C–H bonds on the face's metal atoms didn't keep their bonds as DFT relaxed them."}]}]}